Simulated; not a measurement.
{"property": "nucleation of a metal on a surface: a small cluster", "metal": "Mn", "atoms": 2, "substrate": "Mo(110), with half a layer of O in threefold hollows (2×1)", "series": ["Mn clusters on Mo(110), with half a layer of O in threefold hollows (2×1), by the number of atoms", "Clusters of 2 atoms on Mo(110), with half a layer of O in threefold hollows (2×1), by the metal", "Clusters of 2 Mn atoms, by the substrate"], "slab": "The slab was cut from the bulk crystal, with 4 atomic layers. The lowest 2 are held at the bulk's places. Its cell has 72 atoms. The pattern of O is borrowed from W(110).", "method": "Plane-wave PAW DFT, with a dipole correction, a 3×3 k-mesh and 0.15 eV of Gaussian smearing, from which the energies are extrapolated to none. r²SCAN+rVV10 (cutoff 570 eV) chose the structures. RPBE (510 eV) and PBEsol (510 eV) relaxed those again wherever they give a value, with no wider search. All are on r²SCAN+rVV10's lattice. In the DFT code each final energy had a search for lower electronic states with collinear spins, which doesn't try every magnetic order. There is no spin–orbit, zero-point or thermal term, and no vibrations were calculated. The free atom is in each method's lowest state, which needn't be the real atom's.", "search": "The learned potentials PET-MAD-S v1.6.0 and PET-OMat-S v1.0.0 (with D3) and a third one relaxed 430 random, grown and altered starts, and any that split or came within 4.3 Å of its periodic image was dropped. r²SCAN+rVV10 at 450 eV on a 2×2 k-mesh shifted off Γ began to relax 7 of their low structures, and went on with 3, of which 2 had the full settings. A potential also chose some of the relaxations' steps, but every structure here ends on DFT's own forces (at most 0.06 eV/Å, or 0.08 in the other relaxed methods). In RPBE the lone adatom is a lower one, at another site or spin than the one that is printed, from a separate search for its diffusion in the same cell. The clusters had no such search, so that is left out of the agreement on the binding's sign.", "definitions": "On the learned potentials most of this metal's clusters break bonds of this surface, so flat and heaped ones aren't compared. The energies are of the lowest structure that was met by relaxing clusters onto the surface, and include any reaction, so the binding against free atoms is only a lower bound. A positive binding is a gain.", "known_errors": "This method missed our own marks against measurements. In r²SCAN+rVV10, dimers' binding on metals had a median error of 47% (0.09 eV; always guessing the measured median gives 34%), too strong in 6 of 14, with the right sign in 10 of 11 changes over 0.1 eV. Lone atoms' binding, nearly all on metals, had a median error of 26% (0.53 eV; always guessing the measured median gives 15%), too strong in 21 of 26, with the right sign in 48 of 62 changes over 0.1 eV. Whether the flat cluster of six is the lower gave the observed wetting in 50 of 59 pairs, and wrongly said 'wets' in 9 and 'does not wet' in 0, while guessing that metals alone are wetted gets 50. No nitride, silica or passivated face was among these. A search of twice the effort from another seed, on 5 random pairs of this sort, ended over 0.1 eV lower for 3 of 10 structures and as much higher for 1 (by at most 0.6 eV, or 4% of that one's binding against free atoms).", "doubts": ["Some of these results are doubtful; see the notes after them."], "energies_eV": {"binding per atom, against lone adatoms": {"r²SCAN+rVV10": 0.25, "RPBE": 0.22, "PBEsol": 0.32}, "binding per atom, against free atoms": {"r²SCAN+rVV10": 2.99, "RPBE": 2.32, "PBEsol": 3.29}}, "agreement_on_the_sign": {"binding per atom, against lone adatoms": "all 2 methods agree"}, "structures_in_r²SCAN+rVV10": {"surface_cell_ang": [[10.89, 0.0], [-3.63, 10.27]], "lowest": {"shape": "a line", "raised_atoms": 0, "distances_between_neighbours_ang": [2.59], "each_atom's_nearest_in_the_slab_ang": ["O 2.00", "O 2.02, O 2.03"], "heights_over_the_clean_slab's_highest_atom_but_H_ang": [1.07, 1.37], "largest_move_of_a_slab_atom_but_H_ang": 0.2, "bader_charge_e": 1.29, "atoms'_Hirshfeld_moments_muB": [4.3, -4.7], "moment_of_the_cell_muB": -0.8, "work_function_eV": 4.31, "binding_within_the_cluster_lifted_off_and_frozen_eV": 0.61, "binding_of_that_frozen_cluster_to_the_slab_eV": 5.37, "distance_to_its_periodic_image_ang": 8.4, "atoms_from_its_middle_ang": ["Mn -1.26 -0.26 -0.15", "Mn 1.26 0.26 0.15"], "nearest_slab_atoms_ang": ["O -2.95 -0.78 -1.08", "O 1.63 1.82 -1.08", "O 2.51 -0.74 -1.08", "Mo -1.64 -1.73 -2.39", "Mo -2.54 0.89 -2.37", "Mo 0.03 0.98 -2.37", "Mo 0.95 -1.55 -2.33", "Mo 2.94 0.90 -2.37", "O -2.15 -3.36 -1.22"]}}, "lone_adatom": {"binding_against_the_free_atom_eV": {"r²SCAN+rVV10": 2.74, "RPBE": 2.11, "PBEsol": 2.97}, "in_r²SCAN+rVV10": {"each_atom's_nearest_in_the_slab_ang": ["O 2.02, O 2.07"], "heights_over_the_clean_slab's_highest_atom_but_H_ang": [1.05], "largest_move_of_a_slab_atom_but_H_ang": 0.17, "bader_charge_e": 0.86, "atoms'_Hirshfeld_moments_muB": [4.6], "moment_of_the_cell_muB": 4.3, "work_function_eV": 4.4}}, "free_atom's_unpaired_electrons": {"r²SCAN+rVV10": 5.0, "RPBE": 5.0, "PBEsol": 5.0}, "clean_slab_in_r²SCAN+rVV10": {"work_function_eV": 5.16}, "notes_on_the_results": {"doubts": ["On the learned potentials, bonds of the slab parted under 94% of the clusters of four that were let down on it. Such structures are many, so a lower one may well have been missed, for the lone adatom too."]}, "run_times": ["relaxations with a learned potential, and not DFT, 3 runs (73 to 74 atoms): 5 to 12 s each on one shared H100.", "search for a cluster's structures on the learned potential PET-MAD-S v1.6.0, 2 runs (73 to 74 atoms): 261 to 452 s each on 8 vCPUs (AMD EPYC, Intel Xeon).", "search for a cluster's structures on the learned potential PET-OMat-S v1.0.0, 2 runs (73 to 74 atoms): 902 to 1,360 s each on 8 vCPUs (AMD EPYC).", "r²SCAN+rVV10 points of a first look at a cluster, in the DFT code, 9 runs (73 to 74 atoms): 13 to 23 s each on one H100.", "r²SCAN+rVV10 points of a first look at a cluster (first steps chosen on PET-MAD-S v1.6.0, corrected to them), in the DFT code, 5 runs (73 to 74 atoms): 21 to 25 s each on one H100.", "r²SCAN+rVV10 points that relax a cluster, in the DFT code, 2 runs (74 atoms): 13 to 15 s each on one H100.", "r²SCAN+rVV10 points that relax a cluster (first steps chosen on PET-MAD-S v1.6.0, corrected to them), in the DFT code, 3 runs (73 to 74 atoms): 31 to 37 s each on one H100.", "r²SCAN+rVV10 points that relax a cluster, with the search for lower states, in the DFT code, 2 runs (74 atoms): 54 to 56 s each on one H100.", "RPBE points that relax a cluster, with the search for lower states, in the DFT code (74 atoms): 50 s on one H100.", "PBEsol points that relax a cluster, with the search for lower states, in the DFT code (74 atoms): 52 s on one H100.", "r²SCAN+rVV10 single points of a cluster lifted off its slab, with the search for lower states, in the DFT code (2 atoms): 11 s on one H100.", "r²SCAN+rVV10 relaxation of a clean slab (72 atoms): 692 s on 16 vCPUs (AMD EPYC).", "test of whether clusters break a slab's bonds, on the learned potential PET-MAD-S v1.6.0 (76 atoms): 255 s on 4 vCPUs (AMD EPYC).", "test of whether clusters break a slab's bonds, on the learned potential PET-OMat-S v1.0.0 (76 atoms): 276 s on 4 vCPUs (AMD EPYC).", "drawing of a cluster's random starts, 5 runs (73 to 75 atoms): 2 to 4 s each on 4 vCPUs (AMD EPYC, Intel Xeon).", "r²SCAN+rVV10 points of a first look at a cluster (first steps chosen on PET-OMat-S v1.0.0, corrected to them), in the DFT code (73 atoms): 20 s on one H100.", "r²SCAN+rVV10 points that relax a cluster, with the search for lower states (first steps chosen on PET-MAD-S v1.6.0, corrected to them), in the DFT code (73 atoms): 56 s on one H100.", "RPBE relaxation of a clean slab, 2 runs (72 atoms): 84 to 401 s each on 16 vCPUs (AMD EPYC).", "RPBE points that relax a cluster, with the search for lower states (first steps chosen on PET-MAD-S v1.6.0, corrected to them), in the DFT code (73 atoms): 43 s on one H100.", "PBEsol relaxation of a clean slab, 2 runs (72 atoms): 57 to 295 s each on 16 vCPUs (AMD EPYC).", "PBEsol points that relax a cluster, with the search for lower states (first steps chosen on PET-MAD-S v1.6.0, corrected to them), in the DFT code (73 atoms): 58 s on one H100.", "r²SCAN+rVV10 single point of a clean slab, with the search for lower states, in the DFT code (72 atoms): 1,004 s on 16 vCPUs (Intel Xeon).", "r²SCAN+rVV10 states of a free atom in the DFT code (1 atoms): 38 s on 8 vCPUs (AMD EPYC).", "RPBE single point of a clean slab, with the search for lower states, in the DFT code (72 atoms): 368 s on 16 vCPUs (AMD EPYC).", "RPBE states of a free atom in the DFT code (1 atoms): 37 s on 8 vCPUs (Intel Xeon).", "PBEsol single point of a clean slab, with the search for lower states, in the DFT code (72 atoms): 280 s on 16 vCPUs (AMD EPYC).", "PBEsol states of a free atom in the DFT code (1 atoms): 24 s on 8 vCPUs (Intel Xeon)."]}